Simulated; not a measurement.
{"material": "R-3m Bi₂Te₃(0001) on R-3 ZnTiO₃(0001)", "family": "junctions of semiconductors and insulators", "design": {"substrate": "ZnTiO3", "film": "Bi2Te3", "fit": 1}, "method": "One abrupt interface between two stoichiometric slabs in vacuum, at 0 K, with the film strained to the substrate. Indices are on the axes of each space group's standard setting. Each crystal was relaxed beforehand in r²SCAN+rVV10 in VASP. The learned potential PET-MAD ranked its faces and endings, and with D3 chose the arrangement, and but for magnetic metals and some other magnets set the film's thinning and inner displacements and each slab's far face, which DFT holds as they are. r²SCAN+rVV10 in our DFT code (PAW, 480 eV, dipole correction) relaxed up to 6 Å on each side of the interface, and the same atoms of each slab alone, for up to three pairs of endings. The values are those of the pair with the highest work of separation less the cost of its two cuts, which is the potential's less what the bare slabs gain in DFT. Band edges are those of the unstrained bulk crystals in HSE06, plus any spin–orbit shift, lined up by the atoms' potentials in each slab's middle, and followed to the interface along any field there. The spin–orbit shifts of Bi₂Te₃ are HSE06's own, on that build. They're how far the whole zone's edges move, against the mean potential, when the coupling is turned on. The spin–orbit shifts of ZnTiO₃ are from r²SCAN in VASP.", "check_against_measurements": {"summary": "The valence offsets were compared with published measurements on 103 pairs, whatever face was measured, and the conduction offsets on 40, many of them derived from measured gaps. They were 0.91 and 0.93 eV off (root mean square). Half of the valence offsets were within 0.38 eV, but 19 missed by over 1 eV, and the worst by 3.9 eV. Sorted afterwards, those with a face that is said to be made neutral by a partly filled plane, or with a warning of a field, did no better than predicting no change, and those with a gap of over 6 eV were about 1.2 eV off. The work and the dipole are unchecked. About a fifth of the library was added after this comparison: most of its magnets, ordered alloys and semimetals, every crystal of over 24 atoms, and those with Pr, Nd or a noble gas.", "properties": {"valence offset": {"bar": "missed, with a mean error in a change of 0.92 eV, against a bar of 0.35 and 1.76 for predicting no change", "least_change_taken_as_resolved": "0.95 eV"}, "conduction offset": {"bar": "missed, with a mean error in a change of 0.70 eV, against a bar of 0.35 and 1.42 for predicting no change", "least_change_taken_as_resolved": "0.95 eV"}}}, "known_limit": "Our DFT code often warns that a k-mesh, which is shifted off Γ, lacks the crystal's symmetry. For 107 bulk crystals with that warning, the HSE06 gaps were within 0.1 eV of VASP's. Its effect on the slabs is untested.", "warnings": ["Nothing tests how far the two crystals would react in time, or whether this interface could be grown. Other faces, endings or oxygen contents can give very different values."], "caution": "Some of these results are doubtful; see the notes after them.", "substrate": {"formula": "ZnTiO3", "space_group": "R-3", "lattice_lengths_A": [5.069, 5.069, 13.822], "face": "(0001)", "cells_in_the_ending": 1, "outer_planes_before_relaxing": "Zn, O₃ at 0.8 Å, Ti at 1.6 Å, Ti at 2.2 Å", "on_the_relaxed_bare_face": "each element's outermost atom lies at a depth of 0.0 Å for Zn, 0.2 Å for O and 1.1 Å for Ti", "hse06_gap_eV": 4.74, "r2scan_rvv10_gap_without_spin_orbit_coupling_eV": 3.45, "spin_orbit_coupling_included": true, "bare_ionisation_energy_eV": 7.41, "bare_electron_affinity_eV": 2.67}, "film": {"formula": "Bi2Te3", "space_group": "R-3m", "lattice_lengths_A": [4.393, 4.393, 31.582], "face": "(0001)", "cells_in_the_ending": 1, "outer_planes_before_relaxing": "Te, Bi at 1.7 Å", "on_the_relaxed_bare_face": "each element's outermost atom lies at a depth of 0.0 Å for Te and 1.7 Å for Bi", "note": "The lattice lengths are the unstrained crystal's, and the bare levels the strained film's.", "hse06_gap_eV": 0.08, "r2scan_rvv10_gap_without_spin_orbit_coupling_eV": 0.72, "spin_orbit_coupling_included": true, "bare_ionisation_energy_eV": 5.32, "bare_electron_affinity_eV": 5.24}, "fit": "4 cells of Bi₂Te₃(0001) on 3 of ZnTiO₃(0001), with [11-20] along [10-10], in 66.8 Å² and 180 atoms; the film is strained by −0.1% and −0.1% in the plane and +0.1% along its normal", "values": {"valence_offset_eV": 1.47, "conduction_offset_eV": -3.18, "work_of_separation_J_per_m2": 0.41, "shortest_distance_across_A": 2.93, "interface_dipole_eV": -0.61, "alignment": "straddling (type I), with the lower conduction edge in Bi₂Te₃ and the higher valence edge in Bi₂Te₃"}, "standard_errors": {}, "definitions": {"valence_offset_eV": "The film's valence edge less the substrate's.", "conduction_offset_eV": "The film's conduction edge less the substrate's.", "work_of_separation_J_per_m2": "The energy to part the interface into two relaxed slabs, with the film still strained.", "shortest_distance_across_A": "The shortest distance between an atom of the substrate and one of the film.", "interface_dipole_eV": "How far joining raises the film's levels against the substrate's, from where a common vacuum level puts them."}, "search": ["the learned potential PET-MAD, with D3's dispersion, relaxed 32 placings, and has a work of separation of 0.42 J/m² for this one", "ZnTiO₃ ends, before relaxing and in one cell of its face, in Zn, O₃ at 0.8 Å, Ti at 1.6 Å, Ti at 2.2 Å", "Bi₂Te₃ ends, before relaxing and in one cell of its face, in Te, Bi at 1.7 Å"], "other_endings": [], "bonding": "shortest distance across 2.93 Å (Te–Zn, the film's atom first); contacts within 1.17 times their covalent radii and 0.7 Å of both atoms' shortest: Te–Zn 3.0 per nm² at 2.93–2.96 Å", "structure": {"cell_A": [[0.0, 8.78, 0.0], [-7.604, -4.39, 0.0], [0.0, 0.0, 61.44]], "symbols": "Zn O O O Ti Ti O O O Zn Zn O O O Ti Ti O O O Zn Zn O O O Ti Ti O O O Zn Zn O O O Ti Ti O O O Zn Zn O O O Ti Ti O O O Zn Zn O O O Ti Ti O O O Zn Zn O O O Ti Ti O O O Zn Zn O O O Ti Ti O O O Zn Zn O O O Ti Ti O O O Zn Zn O O O Ti Ti O O O Zn Zn O O O Ti Ti O O O Zn Zn O O O Ti Ti O O O Zn Te Bi Te Bi Te Te Bi Te Bi Te Te Bi Te Bi Te Te Bi Te Bi Te Te Bi Te Bi Te Te Bi Te Bi Te Te Bi Te Bi Te Te Bi Te Bi Te Te Bi Te Bi Te Te Bi Te Bi Te Te Bi Te Bi Te Te Bi Te Bi Te", "substrate_atoms": 120, "positions_from_the_learned_potential_A": [[-5.07, -0.0, 6.78], [-1.86, 0.05, 7.01], [-1.65, 2.76, 7.01], [-4.1, 1.58, 7.01], [-5.07, 2.92, 7.83], [-2.54, 1.46, 8.32], [-5.79, 4.33, 9.19], [-5.93, 1.6, 9.19], [-3.49, 2.84, 9.19], [-5.07, -0.0, 10.05], [-5.07, 2.93, 10.77], [-1.83, 3.0, 11.61], [-4.22, 1.3, 11.61], [-1.55, 0.09, 11.61], [-2.53, 1.46, 12.42], [-5.07, -0.0, 12.99], [-3.23, 2.85, 13.8], [-3.39, 0.16, 13.8], [-0.98, 1.38, 13.8], [-5.07, 2.93, 14.63], [-2.53, 1.46, 15.38], [-4.37, 1.54, 16.22], [-4.22, 4.23, 16.22], [-6.62, 3.01, 16.22], [-5.07, -0.0, 17.03], [-5.07, 2.93, 17.59], [-5.77, 1.39, 18.41], [-3.39, 3.09, 18.41], [-6.05, 4.3, 18.41], [-2.53, 1.46, 19.24], [-5.07, 0.01, 19.99], [-1.82, 0.07, 20.79], [-1.66, 2.79, 20.84], [-4.11, 1.57, 20.83], [-5.07, 2.93, 21.73], [-2.52, 1.47, 22.16], [-5.75, 4.37, 23.02], [-5.98, 1.63, 23.03], [-3.48, 2.8, 23.02], [-5.06, 0.03, 23.42], [-0.0, -0.0, 6.78], [-4.39, 4.44, 7.01], [-4.19, -1.63, 7.01], [-6.64, -2.81, 7.01], [-0.0, 2.92, 7.83], [-5.07, 5.85, 8.32], [-0.72, 4.33, 9.19], [-0.86, 1.6, 9.19], [-6.03, -1.55, 9.19], [-0.0, 8.78, 10.05], [-0.0, 2.93, 10.77], [-4.37, -1.39, 11.61], [-6.75, -3.09, 11.61], [-4.09, 4.48, 11.61], [-5.07, -2.93, 12.42], [-0.0, 0.0, 12.99], [-5.77, -1.54, 13.8], [-5.92, 4.55, 13.8], [-3.52, 5.77, 13.8], [-7.6, -1.46, 14.63], [-5.07, -2.93, 15.38], [-6.9, -2.85, 16.22], [-6.75, -0.16, 16.22], [-1.55, 3.01, 16.22], [-0.0, 0.0, 17.03], [-7.6, -1.46, 17.59], [-0.7, 1.39, 18.41], [-5.92, -1.3, 18.41], [-0.98, 4.3, 18.41], [-5.07, -2.92, 19.24], [-7.59, 4.39, 19.99], [-4.37, 4.44, 20.83], [-4.21, -1.61, 20.79], [-6.65, -2.82, 20.84], [-7.6, -1.46, 21.73], [-5.07, -2.92, 22.16], [-0.72, 4.35, 23.02], [-0.88, 1.6, 23.03], [-6.01, -1.55, 23.02], [-7.59, 4.37, 23.46], [-2.54, 4.39, 6.78], [-6.93, 0.05, 7.01], [-6.72, 2.76, 7.01], [-1.57, 5.97, 7.01], [-2.54, 7.31, 7.83], [-0.0, 5.85, 8.32], [-3.25, -0.06, 9.19], [-3.4, 5.99, 9.19], [-0.96, 7.23, 9.19], [-2.54, 4.39, 10.05], [-2.54, 7.32, 10.77], [-6.9, 3.0, 11.61], [-1.68, 5.69, 11.61], [-6.62, 0.09, 11.61], [-0.0, 5.85, 12.42], [-2.53, 4.39, 12.99], [-0.7, 7.24, 13.8], [-0.85, 4.55, 13.8], [-6.05, 1.38, 13.8], [-2.53, 7.32, 14.63], [-0.0, 5.85, 15.38], [-1.83, 5.93, 16.22], [-1.68, -0.16, 16.22], [-4.09, -1.38, 16.22], [-2.53, 4.39, 17.03], [-2.53, -1.46, 17.59], [-3.23, 5.78, 18.41], [-0.85, 7.48, 18.41], [-3.52, -0.09, 18.41], [-0.01, 5.85, 19.24], [-2.54, 4.38, 19.99], [-6.9, 0.05, 20.84], [-6.73, 2.78, 20.84], [-1.56, 5.94, 20.8], [-2.54, -1.46, 21.66], [-0.01, 5.85, 22.16], [-3.23, -0.05, 22.94], [-3.41, 6.02, 22.94], [-0.97, 7.21, 22.96], [-2.56, 4.39, 23.45], [-1.11, 5.15, 54.66], [-6.18, 0.77, 52.95], [-7.45, 2.96, 50.89], [-1.12, 5.15, 48.85], [-6.18, 0.76, 47.13], [-7.45, 2.96, 44.11], [-4.92, 2.96, 42.39], [-6.18, 0.76, 40.35], [-7.45, 2.96, 38.31], [-4.92, 2.96, 36.59], [-6.18, 0.76, 33.57], [-7.45, 2.96, 31.85], [-1.15, 5.14, 29.79], [-6.17, 0.71, 27.78], [-7.43, 3.03, 26.05], [-1.11, 0.76, 54.66], [-6.18, 5.16, 52.95], [-7.45, -1.43, 50.89], [-1.12, 0.76, 48.85], [-6.18, 5.15, 47.13], [-7.45, -1.43, 44.11], [-4.92, -1.43, 42.39], [-6.18, 5.15, 40.35], [-7.45, -1.43, 38.31], [-4.92, -1.43, 36.59], [-6.18, 5.15, 33.57], [-7.45, -1.43, 31.85], [-1.08, 0.73, 29.79], [-6.22, 5.18, 27.76], [-7.46, -1.43, 26.03], [-4.91, 2.96, 54.66], [-2.38, 2.96, 52.95], [-3.65, 5.16, 50.89], [-4.92, 2.96, 48.85], [-2.38, 2.96, 47.13], [-3.65, 5.15, 44.11], [-1.12, 5.15, 42.39], [-2.38, 2.96, 40.35], [-3.65, 5.15, 38.31], [-1.12, 5.15, 36.59], [-2.38, 2.96, 33.57], [-3.65, 5.15, 31.85], [-4.92, 2.96, 29.81], [-2.36, 2.97, 27.78], [-3.6, 5.09, 26.07], [-4.91, -1.43, 54.66], [-2.38, 7.35, 52.95], [-3.65, 0.76, 50.89], [-4.92, -1.43, 48.85], [-2.38, 7.35, 47.13], [-3.65, 0.76, 44.11], [-1.12, 0.76, 42.39], [-2.38, 7.35, 40.35], [-3.65, 0.76, 38.31], [-1.12, 0.76, 36.59], [-2.38, 7.35, 33.57], [-3.65, 0.76, 31.85], [-4.91, -1.39, 29.79], [-2.37, 7.36, 27.68], [-3.72, 0.76, 26.04]], "relaxed_positions_A": [[-5.07, -0.0, 6.78], [-1.86, 0.05, 7.01], [-1.65, 2.76, 7.01], [-4.1, 1.58, 7.01], [-5.07, 2.92, 7.83], [-2.54, 1.46, 8.32], [-5.79, 4.33, 9.19], [-5.93, 1.6, 9.19], [-3.49, 2.84, 9.19], [-5.07, -0.0, 10.05], [-5.07, 2.93, 10.77], [-1.83, 3.0, 11.61], [-4.22, 1.3, 11.61], [-1.55, 0.09, 11.61], [-2.53, 1.46, 12.42], [-5.07, 0.0, 12.99], [-3.23, 2.85, 13.8], [-3.39, 0.16, 13.8], [-0.98, 1.38, 13.8], [-5.07, 2.93, 14.63], [-2.53, 1.46, 15.38], [-4.37, 1.54, 16.22], [-4.22, 4.23, 16.22], [-6.62, 3.01, 16.22], [-5.07, 0.0, 17.03], [-5.07, 2.93, 17.59], [-5.77, 1.39, 18.41], [-3.39, 3.09, 18.41], [-6.05, 4.3, 18.41], [-2.53, 1.46, 19.24], [-5.07, 0.01, 19.98], [-1.82, 0.07, 20.8], [-1.66, 2.78, 20.85], [-4.11, 1.56, 20.84], [-5.07, 2.93, 21.73], [-2.52, 1.46, 22.16], [-5.74, 4.36, 23.03], [-5.97, 1.63, 23.04], [-3.49, 2.8, 23.03], [-5.06, 0.02, 23.37], [-0.0, -0.0, 6.78], [-4.39, 4.44, 7.01], [-4.19, -1.63, 7.01], [-6.64, -2.81, 7.01], [-0.0, 2.92, 7.83], [-5.07, 5.85, 8.32], [-0.72, 4.33, 9.19], [-0.86, 1.6, 9.19], [-6.03, -1.55, 9.19], [-0.0, 8.78, 10.05], [-0.0, 2.93, 10.77], [-4.37, -1.39, 11.61], [-6.75, -3.09, 11.61], [-4.09, 4.48, 11.61], [-5.07, -2.93, 12.42], [0.0, 0.0, 12.99], [-5.77, -1.54, 13.8], [-5.92, 4.55, 13.8], [-3.52, 5.77, 13.8], [-7.6, -1.46, 14.63], [-5.07, -2.93, 15.38], [-6.9, -2.85, 16.22], [-6.75, -0.16, 16.22], [-1.55, 3.01, 16.22], [0.0, 0.0, 17.03], [-7.6, -1.46, 17.59], [-0.7, 1.39, 18.41], [-5.92, -1.3, 18.41], [-0.98, 4.3, 18.41], [-5.07, -2.92, 19.24], [-7.59, 4.39, 19.98], [-4.37, 4.44, 20.84], [-4.21, -1.61, 20.8], [-6.65, -2.83, 20.85], [-7.6, -1.46, 21.74], [-5.07, -2.92, 22.16], [-0.71, 4.35, 23.03], [-0.88, 1.6, 23.03], [-6.01, -1.56, 23.03], [-7.59, 4.37, 23.41], [-2.54, 4.39, 6.78], [-6.93, 0.05, 7.01], [-6.72, 2.76, 7.01], [-1.57, 5.97, 7.01], [-2.54, 7.31, 7.83], [-0.0, 5.85, 8.32], [-3.25, -0.06, 9.19], [-3.4, 5.99, 9.19], [-0.96, 7.23, 9.19], [-2.54, 4.39, 10.05], [-2.54, 7.32, 10.77], [-6.9, 3.0, 11.61], [-1.68, 5.69, 11.61], [-6.62, 0.09, 11.61], [0.0, 5.85, 12.42], [-2.53, 4.39, 12.99], [-0.7, 7.24, 13.8], [-0.85, 4.55, 13.8], [-6.05, 1.38, 13.8], [-2.53, 7.32, 14.63], [0.0, 5.85, 15.38], [-1.83, 5.93, 16.22], [-1.68, -0.16, 16.22], [-4.09, -1.38, 16.22], [-2.53, 4.39, 17.03], [-2.53, -1.46, 17.59], [-3.23, 5.78, 18.41], [-0.85, 7.48, 18.41], [-3.52, -0.09, 18.41], [-0.0, 5.85, 19.24], [-2.54, 4.38, 19.98], [-6.89, 0.05, 20.85], [-6.73, 2.78, 20.84], [-1.56, 5.94, 20.8], [-2.53, -1.46, 21.67], [-0.01, 5.85, 22.17], [-3.22, -0.06, 22.96], [-3.41, 6.02, 22.95], [-0.97, 7.21, 22.97], [-2.55, 4.39, 23.42], [-1.11, 5.16, 54.65], [-6.18, 0.78, 52.94], [-7.45, 2.97, 50.87], [-1.12, 5.16, 48.84], [-6.19, 0.77, 47.11], [-7.45, 2.97, 44.1], [-4.92, 2.97, 42.38], [-6.19, 0.77, 40.33], [-7.45, 2.97, 38.29], [-4.92, 2.97, 36.57], [-6.19, 0.77, 33.55], [-7.45, 2.97, 31.83], [-1.15, 5.15, 29.79], [-6.17, 0.71, 27.76], [-7.45, 3.0, 26.03], [-1.11, 0.77, 54.65], [-6.18, 5.17, 52.94], [-7.45, -1.42, 50.87], [-1.12, 0.77, 48.84], [-6.19, 5.16, 47.11], [-7.45, -1.42, 44.1], [-4.92, -1.42, 42.38], [-6.19, 5.16, 40.33], [-7.45, -1.42, 38.29], [-4.92, -1.42, 36.57], [-6.19, 5.16, 33.55], [-7.45, -1.42, 31.83], [-1.1, 0.75, 29.78], [-6.25, 5.17, 27.75], [-7.47, -1.43, 26.0], [-4.92, 2.97, 54.65], [-2.38, 2.97, 52.94], [-3.65, 5.17, 50.87], [-4.92, 2.97, 48.84], [-2.39, 2.97, 47.11], [-3.65, 5.16, 44.1], [-1.12, 5.16, 42.38], [-2.39, 2.97, 40.33], [-3.65, 5.16, 38.29], [-1.12, 5.16, 36.57], [-2.39, 2.97, 33.55], [-3.65, 5.16, 31.83], [-4.93, 2.96, 29.8], [-2.36, 3.0, 27.77], [-3.64, 5.12, 26.04], [-4.92, -1.42, 54.65], [-2.38, 7.36, 52.94], [-3.65, 0.78, 50.87], [-4.92, -1.42, 48.84], [-2.39, 7.36, 47.11], [-3.65, 0.77, 44.1], [-1.12, 0.77, 42.38], [-2.39, 7.36, 40.33], [-3.65, 0.77, 38.29], [-1.12, 0.77, 36.57], [-2.39, 7.36, 33.55], [-3.65, 0.77, 31.83], [-4.92, -1.4, 29.78], [-2.39, 7.36, 27.68], [-3.7, 0.77, 26.02]], "largest_force_eV_per_A": 0.013}, "notes_on_the_results": {"warnings": ["Spin–orbit coupling may close or invert Bi₂Te₃'s gap, so its edges may be out by a few tenths of an eV.", "The comparison with measurements had no search of the whole zone, and took every spin–orbit shift from r²SCAN, so it doesn't test how the edges of Bi₂Te₃ are found here."]}, "run_times": ["structure search with the learned potential PET-MAD and D3 (180 atoms): 350 s on 16 vCPUs (AMD EPYC).", "r²SCAN+rVV10 potentials and edges of a bulk crystal in our DFT code, 2 runs (5 to 10 atoms): 7 to 10 s each on 16 vCPUs (AMD EPYC).", "HSE06 band edges of a bulk crystal in our DFT code, 2 runs (5 to 10 atoms): 10 s each on 16 vCPUs (AMD EPYC).", "r²SCAN+rVV10 relaxation of a slab in our DFT code, 3 runs (60 to 180 atoms): 93 to 1,079 s each on 16 vCPUs (AMD EPYC, Intel Xeon).", "r²SCAN+rVV10 single point of a slab in our DFT code (180 atoms): 529 s on 60 vCPUs (Intel Xeon).", "r²SCAN+rVV10 single point of a slab in our DFT code, 2 runs (60 to 120 atoms): 130 to 142 s each on 16 vCPUs (AMD EPYC, Intel Xeon).", "HSE06 band edges of ZnTiO₃, at listed points and over the zone, in our DFT code (10 atoms): 15 s on 16 vCPUs (AMD EPYC).", "HSE06 band edges of Bi₂Te₃, at listed points and over the zone, in our DFT code (5 atoms): 14 s on 16 vCPUs (AMD EPYC).", "HSE06 band edges of Bi₂Te₃ over the zone, without and with spin–orbit coupling, each started from r²SCAN, in our DFT code (5 atoms): 174 s on 16 vCPUs (Intel Xeon)."]}